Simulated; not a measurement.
{"property": "segregation of a dopant, solute or vacancy to a planar fault", "host": "InP", "host_structure": "zinc-blende", "fault": "coherent twin boundary on (1 1 1)", "guest": "B on a site of In, neutral", "series": ["Guests on sites of In at the coherent twin boundary on (1 1 1) in zinc-blende InP"], "definition": "A segregation energy is that of the cell with the guest at a site, less that with it at the reference, 8.2 Å from the fault's middle. A negative one means that the fault binds the guest. The twin is a rotated one, which keeps the crystal's polarity. The record is for this charge alone, which needn't be the stable one.", "method": "r²SCAN in VASP 6.6.1, with plane waves and PAW, in a fixed periodic cell of 240 sites, in which the faults lie 17 Å apart and the guest 14.6 Å from its images. The learned potential PET-MAD, which knows no charge, relaxed 20 starts, with the guest or its neighbours pushed off each site. r²SCAN relaxed every atom, from each ideal site, shaken and without symmetry. It took the PAW files P, In and B, and our own optimiser moved the atoms. Any Bader charges are critic2's, on VASP's grid, and any moments are within the PAW spheres. The plane waves had a cutoff of 400 eV, with Gaussian smearing of 0.01 eV, and energies are taken to zero width. The k-mesh was 2×2×1, shifted off Γ. Each final structure was run with and without spin, unless it had closed shells and a gap of over 0.4 eV, and the lower state kept. HSE06 and PBEsol repeated the main sites as single points on r²SCAN's structures, at 400 and 400 eV. The structures were scaled by 0.998 for PBEsol, which brings the pure host to that functional's own volume. HSE06 began from r²SCAN's spin, at the one k-point (¼, ¼, ¼) and with a coarser grid for the orbitals, and its energies add r²SCAN's change from those to its own mesh and grid. There is no spin–orbit coupling, and no vibration or temperature. Neighbours are listed out to 3.14 Å, or to 1.22 times the nearest one's distance if that is more. The clean fault's and the perfect crystal's values are from smaller cells, with their own meshes and cutoffs.", "known_errors": "No segregation energy has been checked against a measurement. Wider or longer cells moved ten guests' energies by 0.003 eV (3%) on average, and at most by 0.019. A search with about three times the starts, and harder shakes, changed one of 32 cases drawn at random by over 0.01 eV: an interstitial H, by 0.08. None of those guests had a lone pair. Any checks and tests that are quoted were made in another program, our DFT code, on like cells. On 33 cases in semiconductors, the two programs' segregation energies differed on average by 0.005 eV (2%) in r²SCAN and 0.004 (2%) in HSE06, and at most by 0.04 of 1.5 eV.", "doubts": ["Some of these results are doubtful; see the notes after them."], "segregation_energy_on_the_site_nearest_the_fault's_middle_eV": {"r2SCAN": 0.054, "HSE06": 0.046, "PBEsol": 0.046}, "agreement": "The methods agree on the sign. They span 0.008, or 16% of their mean size.", "lowest_site_near_the_fault": {"height_ang": 2.15, "segregation_energy_eV": {"r2SCAN": -0.017, "HSE06": -0.018, "PBEsol": -0.024}}, "sites": [{"height_ang": -1.29, "segregation_energy_eV": {"r2SCAN": 0.054, "HSE06": 0.046, "PBEsol": 0.046}, "r2SCAN": {"without_the_guest": {"stacking": "hexagonal", "neighbours_ang": "3 P at 2.576, 1 P at 2.582"}, "neighbours_ang": "3 P at 2.090, 1 P at 2.108", "move_off_the_site_ang": 0.01, "bader_charge_e": 0.5, "gap_on_a_mesh_that_misses_the_band_edges_eV": 1.66}}, {"height_ang": 2.15, "segregation_energy_eV": {"r2SCAN": -0.017, "HSE06": -0.018, "PBEsol": -0.024}, "r2SCAN": {"without_the_guest": {"stacking": "cubic", "neighbours_ang": "4 P at 2.574"}, "neighbours_ang": "1 P at 2.083, 3 P at 2.091", "move_off_the_site_ang": 0.0, "bader_charge_e": 0.5, "gap_on_a_mesh_that_misses_the_band_edges_eV": 1.67}}, {"height_ang": -4.73, "segregation_energy_eV": {"r2SCAN": 0.01}, "r2SCAN": {"without_the_guest": {"stacking": "cubic", "neighbours_ang": "4 P at 2.575"}, "neighbours_ang": "1 P at 2.086, 3 P at 2.094", "move_off_the_site_ang": 0.01, "bader_charge_e": 0.5, "gap_on_a_mesh_that_misses_the_band_edges_eV": 1.66}}, {"height_ang": 5.58, "segregation_energy_eV": {"r2SCAN": -0.001}, "r2SCAN": {"without_the_guest": {"stacking": "cubic", "neighbours_ang": "4 P at 2.575"}, "neighbours_ang": "1 P at 2.085, 3 P at 2.094", "move_off_the_site_ang": 0.01, "bader_charge_e": 0.5, "gap_on_a_mesh_that_misses_the_band_edges_eV": 1.66}}, {"height_ang": -8.16, "role": "the reference", "stands_at_eV": 0.0, "r2SCAN": {"without_the_guest": {"stacking": "cubic", "neighbours_ang": "4 P at 2.575"}, "neighbours_ang": "1 P at 2.085, 3 P at 2.095", "move_off_the_site_ang": 0.01, "bader_charge_e": 0.5, "gap_on_a_mesh_that_misses_the_band_edges_eV": 1.66}}], "change_in_the_fault's_energy_for_each_percent_of_those_sites_mJ_per_m2": {"about": "It's an estimate for dilute guests spread at random, with no segregation. One part sums the energies on the 3 atomic planes of In nearest the fault, and is uncertain by about 0.2, from the reference alone. The other is from the fault's own stress, as each per cent changes the lattice by −0.246%, taken as alike along all axes.", "r2SCAN": 0.1, "its_parts": {"from_the_sites": 0.5, "from_the_lattice": -0.4}}, "relaxation_volume_at_the_reference_from_the_cell's_pressure_r2SCAN_ang3": -38.8, "clean_fault_r2SCAN": {"energy_mJ_per_m2": 8.3, "expansion_along_the_normal_ang": 0.007, "volume_for_each_site_ang3": 26.29}, "perfect_crystal_r2SCAN": {"space_group": "F-43m (216)", "unstrained_cell_to_which_the_indices_refer": {"a_ang": 5.946, "b_ang": 5.946, "c_ang": 5.946, "alpha": 90.0, "beta": 90.0, "gamma": 90.0}, "bulk_modulus_at_fixed_shape_and_sites_GPa": 70, "unstrained_gap_on_its_own_denser_mesh_eV": 0.94}, "structures_r2SCAN": {"about": "The atoms are those nearest the guest, in Å from it, with z along the fault's normal.", "cell_ang": [[12.614, -7.283, 0.0], [0.0, 14.566, 0.0], [0.0, 0.0, 34.347]], "at_a_height_of_-1.29_ang": ["B 0.000 0.000 0.000", "P 1.709 0.986 -0.687", "P -1.710 0.986 -0.688", "P 0.000 -1.974 -0.687", "P 0.000 -0.001 2.108", "In 2.017 1.162 -3.297", "In -2.017 1.162 -3.297", "In 0.000 -2.331 -3.296", "In 2.030 1.171 3.309", "In -2.032 1.171 3.308", "In -0.001 -2.347 3.309", "In 2.004 3.528 0.016", "In 4.058 -0.030 0.016", "In -2.005 3.528 0.015", "In -2.054 -3.501 0.017", "In 2.053 -3.502 0.016", "In -4.058 -0.030 0.016"], "at_the_reference": ["B 0.000 0.000 0.000", "P -0.001 0.002 2.085", "P 1.710 0.987 -0.696", "P -0.002 -1.976 -0.697", "P -1.712 0.987 -0.696", "In 2.030 -1.171 3.290", "In -2.032 -1.172 3.290", "In -0.001 2.347 3.290", "In -2.013 1.161 -3.308", "In 2.015 1.162 -3.308", "In 0.000 -2.328 -3.309", "In 4.059 -0.015 -0.002", "In 2.016 3.524 -0.002", "In 2.040 -3.510 -0.002", "In -2.044 -3.509 -0.002", "In -2.020 3.523 -0.002", "In -4.062 -0.014 -0.003"]}, "notes_on_the_results": {"doubts": ["A relaxation ended before it had converged."]}, "run_times": ["r²SCAN relaxation of the perfect crystal, in VASP (2 atoms): 128 s on 16 vCPUs (AMD EPYC).", "r²SCAN relaxation of a fault, with single points of it and of the perfect crystal, in VASP (20 atoms): 197 s on 32 vCPUs (AMD EPYC).", "a search of a guest's sites and forms on the learned potential PET-MAD (240 atoms): 128 s on 16 vCPUs (AMD EPYC).", "r²SCAN runs of the wide cell without a guest, in VASP, 2 runs (240 atoms): 1,235 to 3,933 s each on 32 vCPUs (AMD EPYC).", "r²SCAN relaxation and single point of a guest at one site, in VASP, 5 runs (240 atoms): 4,768 to 26,841 s each on 32 vCPUs (AMD EPYC).", "HSE06 single points on r²SCAN's structures, in VASP, 3 runs (240 atoms): 5,659 to 9,006 s each on 32 vCPUs (AMD EPYC).", "PBEsol search for the perfect crystal's volume, in VASP (2 atoms): 20 s on 16 vCPUs (AMD EPYC).", "PBEsol single points on r²SCAN's structures, in VASP, 3 runs (240 atoms): 321 to 539 s each on 32 vCPUs (AMD EPYC, Intel Xeon)."]}